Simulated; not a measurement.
{"reaction": "HfCp2Cl2 + cyclo[OSiH2OSiH2] → Hf(OSiH2OSiH2(cyclo[CHCHCHCHCH]))CpCl2", "site": "cyclo[OSiH2OSiH2] stands for a siloxane ring of two Si. The surface is silica.", "what": "Exchange, which opens the ring. It breaks Hf–C and Si–O, and makes Hf–O and Si–C.", "abbreviations": {"Cp": "cyclopentadienyl, C5H5"}, "about": "In area-selective deposition, unwanted growth often starts at a few sites or flaws of the surface that should stay bare. This is one first reaction at such a site, of a precursor, a fragment of one, an inhibitor, a co-reactant or a by-product. The second reactant is a small molecule that stands for one site of a surface, and its other groups only cap the bonds that would go on into the solid. It's free in the gas, so it lacks the solid's stiffness, crowding and neighbouring sites, and a cap that bends round and binds can set a value or a trend. Each molecule is taken as a monomer, though some dimerise, as many of Al's do. The entropies and rates are those of two free molecules, so they don't give a chance of sticking to a surface. The reaction was listed by rule, so the same pair may react faster in another way, and its molecules may never have been made. A complex may be held by a cap, and needn't be the lowest. Formulas show which atoms were joined at the start, and no multiple bonds.", "method": {"program": "PySCF 2.15.1, in Gaussian basis sets with density fitting. Elements beyond Kr have scalar-relativistic core potentials, and lighter ones no relativity.", "search": "The learned potential OrbMol-v2 searched each molecule's shapes, conformers and spins. It sought the path from random guesses with the bonds half made, and by drawing the free molecules together, and followed each saddle down on both sides. Isomers of one complex are taken to interconvert freely.", "structures": "The lowest few forms of each molecule and the lowest path's saddles were relaxed in ωB97X-D3(BJ), in def2-TZVP with def2-SVP on C and H. So were that path's intermediates, and the reactants' complex and the deepest one where the potential binds them by over 34 kJ/mol, in one whole spin. That functional also gave the harmonic vibrations (by finite differences), the dipoles, the Mayer bond orders and the Hirshfeld charges, whose free atoms are spherical, spin-restricted Hartree–Fock ones.", "energies": "Single points on those structures in def2-TZVPD, with no counterpoise correction. ωB97M-V is the main method, and each molecule has the spin that is lowest in it. Open shells are unrestricted, and so is a singlet saddle, pair's complex or molecule with a partly filled d shell, where ωB97X-D3(BJ) finds that lower. Those states were tested for stability only in that functional, from which the others start. The d⁰ molecules of Cr, Ru and Os were tested too, unless a doubt says otherwise, but are taken as open shells only where all four functionals prefer that by 8 kJ/mol or more, since exact exchange favours it. Other singlet molecules are restricted and untested. r²SCAN has no exact exchange, and usually puts barriers too low. Spin–orbit coupling is left out, but for the levels of free O, OH and halogen atoms, which are from separate first-order PBE0 runs in our DFT code.", "thermal_terms": "Ideal gases at 1 bar, of rigid rotors with unscaled harmonic vibrations, each in one conformer. The entropy of modes under about 100 cm⁻¹ is damped by Grimme's formula. All the methods share these terms.", "rates": "Transition-state theory from the free reactants over each saddle, with Eckart's tunnelling. That is in series with their meeting, as hard spheres 5 Å across, and with the products' parting, by detailed balance with such a meeting (or for a single product, with its falling apart at kT/h). They're forward rates, in the limit of high pressure, with any complex in a steady state. An error of 10 kJ/mol changes one eightfold at 300 °C. The shared entropies' error can be tenfold too, and isn't in the spread."}, "known_errors": ["Against measurements on small molecules, ωB97M-V missed three of our five marks. Its reaction enthalpies are off by 7 kJ/mol on average (8%) in 27 cases with no transition metal, which passed, and by 20 (24%) in 14 with one, which missed. Its 16 rates of abstraction are off threefold on average, which passed. Its 12 other rates are off twentyfold, and their changes between like cases by 106%, which missed. The worst are its only two of transition metals: Ti(NMe2)4 with NH3 is ten million times too slow, for no known reason, and Fe(CO)4 with H2, which changes spin, 20,000 times too fast. Its 20 activation energies are off by 7 kJ/mol (42%), which missed. In that order CCSD(T), which lacks that Ti case, is off by 6%, 16%, elevenfold, eightfold and 21%. Four more cases have no calculated rate. Nearly all the rates are of silanes and germanes, and none is of Mo, W, Ru, Rh or Ir, nor of an exchange between centres, a silylation, an addition to an oxo or a transfer of O.", "In 47 random cases with a rate, most of them small, a separate search from other random starts gave one over ten times higher in 1 (2%), by 300,000 times, and over ten times lower in 2.", "DFT refines only the potential's lowest saddle for a stage, unless that fails. ", "No site's model was checked against a measurement on a surface. So a small difference between two sites may be chance."], "molecules": {"HfCp2Cl2": {"spin": "singlet", "reacting_bonds": ["Hf–C 2.48 Å, order 0.39; summed over that group's 5 donor atoms, 1.80"], "charges_e": ["Hf +0.51"], "dipole_D": 4.73, "symmetry_number": 2}, "cyclo[OSiH2OSiH2]": {"spin": "singlet", "reacting_bonds": ["Si–O 1.68 Å, order 1.06"], "charges_e": ["Si +0.50"], "dipole_D": 0.0, "symmetry_number": 4}, "Hf(OSiH2OSiH2(cyclo[CHCHCHCHCH]))CpCl2": {"spin": "singlet", "reacting_bonds": ["Hf–O 1.93 Å, order 1.02", "Si–C 1.89 Å, order 0.94"], "charges_e": ["Hf +0.64", "Si +0.42"], "dipole_D": 3.92, "symmetry_number": 1}}, "the_parted_bond_in_the_product": "Hf–C 4.04 Å, order 0.00", "reaction_enthalpy_at_298_K_kJ_mol": {"ωB97M-V": -69.4, "PW6B95-D3(BJ)": -57.6, "PBE0-D3(BJ)": -75.6, "r²SCAN-D4": -80.5, "range": "22.9 kJ/mol, 32% of their mean size", "signs": "agree"}, "of_which_zero_point_kJ_mol": -2.0, "reaction_entropy_at_298_K_J_mol_K": -140.8, "ωB97M-V_reaction_free_energy_at_1_bar_kJ_mol": {"100 °C": -15.2, "200 °C": 1.2, "300 °C": 17.7, "400 °C": 34.3}, "paths": [{"whole_spin": "singlet", "tries": 224, "path": "The lowest found. A lower one may exist.", "stages": [{"saddle_between": "the reactants' complex and the product, by descents on the potential, whose saddle is like this one", "imaginary_mode_cm-1": "152i", "enthalpy_over_the_free_reactants_at_298_K_kJ_mol": {"ωB97M-V": 58.1, "PW6B95-D3(BJ)": 57.1, "PBE0-D3(BJ)": 49.8, "r²SCAN-D4": 47.7, "range": "10.4 kJ/mol, 20% of their mean size", "signs": "agree"}, "of_which_zero_point_kJ_mol": 0.9, "entropy_at_298_K_J_mol_K": -182.0, "parting": ["Hf–C 2.49 Å, order 0.47; summed over that group's 5 donor atoms, 0.78", "Si–O 1.89 Å, order 0.58"], "forming": ["Hf–O 2.11 Å, order 0.59", "Si–C 2.14 Å, order 0.59"], "other_bonds_between_the_two": ["Cl–Si 2.91 Å, order 0.16"], "charge_on_the_first_reactants_atoms_e": 0.2, "structure_Å": "Hf 0.00 0.00 0.00; C -0.33 -0.73 -2.35; H -1.20 -1.34 -2.57; C -0.29 0.69 -2.35; H -1.13 1.35 -2.56; C 1.02 1.09 -1.97; H 1.35 2.12 -1.83; C 1.79 -0.07 -1.74; H 2.82 -0.09 -1.41; C 0.96 -1.20 -1.97; H 1.26 -2.24 -1.87; C -1.88 -2.48 2.11; H -2.64 -2.40 2.89; C -0.58 -2.02 2.18; H -0.11 -1.52 3.03; C 0.07 -2.32 0.91; H 1.15 -2.27 0.74; C -0.85 -2.97 0.09; H -0.66 -3.39 -0.90; C -2.10 -3.02 0.77; H -2.81 -3.83 0.57; Cl -0.65 2.26 0.58; Cl 1.89 0.22 1.46; O -2.08 -0.30 0.14; Si -3.22 0.96 0.15; H -3.11 1.84 -1.03; H -3.33 1.68 1.43; O -4.40 -0.16 -0.01; Si -3.46 -1.59 -0.05; H -3.29 -2.00 -1.46; H -4.50 -2.40 0.65"}], "lowest_complexes_found": [{"what": "the reactants' complex", "enthalpy_over_the_free_reactants_at_298_K_kJ_mol": {"ωB97M-V": -54.4, "PW6B95-D3(BJ)": -58.3, "PBE0-D3(BJ)": -50.0, "r²SCAN-D4": -43.3, "range": "15.0 kJ/mol, 29% of their mean size", "signs": "agree"}, "entropy_at_298_K_J_mol_K": -173.6, "parting": ["Hf–C 2.49 Å, order 0.41; summed over that group's 5 donor atoms, 1.89", "Si–O 1.72 Å, order 0.82"], "forming": ["Hf–O 2.18 Å, order 0.39", "Si–C 4.16 Å, order 0.00"], "other_bonds_between_the_two": ["Cl–Si 2.74 Å, order 0.26", "Cl–Si 2.74 Å, order 0.26"], "charge_on_the_first_reactants_atoms_e": 0.1}]}], "rates": {"°C": [100, 200, 300, 400], "log10_rate_constant_cm3_per_molecule_and_s": {"ωB97M-V": [-24.1, -22.2, -21.0, -20.0], "PW6B95-D3(BJ)": [-24.0, -22.1, -20.9, -20.0], "PBE0-D3(BJ)": [-22.9, -21.3, -20.2, -19.4], "r²SCAN-D4": [-22.6, -21.1, -20.0, -19.2], "range": [1.5, 1.1, 1.0, 0.8]}, "ωB97M-V_log10_chance_per_collision": [-14.5, -12.7, -11.5, -10.6], "ωB97M-V_limited_at_300_°C_by": "a saddle", "ωB97M-V_tunnelling_factor_at_the_highest_saddle": [1.0, 1.0, 1.0, 1.0]}, "run_times": ["search over shapes, conformers and spins, with the learned potential OrbMol-v2, 2 runs (8 to 23 atoms): 16 to 182 s each on 4 vCPUs (AMD EPYC).", "ωB97X-D3(BJ) relaxations and vibrations, and single points in four functionals, in PySCF (23 atoms): 2,091 s on 16 vCPUs (AMD EPYC).", "ωB97X-D3(BJ) relaxations and vibrations, and single points in four functionals, in PySCF (8 atoms): 87 s on 8 vCPUs (AMD EPYC).", "search over shapes, conformers and spins, with the learned potential OrbMol-v2 (31 atoms): 292 s on 16 vCPUs (AMD EPYC).", "ωB97X-D3(BJ) relaxations and vibrations, and single points in four functionals, in PySCF (31 atoms): 5,248 s on 32 vCPUs (AMD EPYC).", "search for a reaction's path, with the learned potential OrbMol-v2, 2 runs (31 atoms): 2,380 to 4,026 s each on 16 vCPUs (AMD EPYC).", "ωB97X-D3(BJ) saddle search and vibrations, and single points in four functionals, in PySCF (31 atoms): 4,942 s on 32 vCPUs (AMD EPYC).", "ωB97X-D3(BJ) relaxation of a complex, its vibrations, and single points in four functionals, in PySCF (31 atoms): 5,756 s on 32 vCPUs (AMD EPYC)."]}